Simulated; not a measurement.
{"formula": "La3AlCrSe7", "space_group": "P1", "property": "effective masses", "method": {"name": "r²SCAN+rVV10 without spin–orbit coupling or phonons, as the bare bands' conductivity masses, averaged over each edge's carriers at 300 K", "program": "The DFT code and BoltzTraP2 26.3.1"}, "notes": ["A carrier's mass is the harmonic mean over directions.", "The distance to the next band is the least at one k-point, among the states within 0.1 eV of the edge.", "The moments are held in their order, which a real crystal may have lost at 300 K. Another order, even of nearly the same energy, can halve or double a heavy mass.", "The remaining notes are on the crystal's structure and ground state.", "Without a U, the gap in r²SCAN+rVV10 of a compound with moments on an open d shell can be several times too narrow.", "r²SCAN+rVV10 can choose the wrong magnetic order, or give one to a crystal that really has none."], "caution": "Some of these results are doubtful; see the notes after them.", "values": {"electron_mass_mₑ": 4.1, "electron_masses_by_direction_mₑ": {"at 16° from the normal to the bc plane": 2.8, "at 15° from the normal to the ac plane": 4.5, "at 10° from c": 6.4}, "electron_density_of_states_mass_mₑ": 3.7, "effective_density_of_conduction_states_at_300_K_per_cm3": 1.8e+20, "distance_to_the_next_conduction_band_of_its_spin_eV": 0.01, "hole_mass_mₑ": 7.8, "hole_masses_by_direction_mₑ": {"at 27° from [1−10]": 4.5, "at 17° from [110]": 10, "at 11° from c": 16}, "hole_density_of_states_mass_mₑ": 7.0, "effective_density_of_valence_states_at_300_K_per_cm3": 4.6e+20, "distance_to_the_next_valence_band_of_its_spin_eV": 0.01}, "structure": {"cell": {"a": 6.337, "b": 10.546, "c": 10.553, "alpha": 119.78, "beta": 90.26, "gamma": 90.37}, "sites": [["La", "1a", 0, 0, 0], ["La", "1a", 0, 0.9189, 0.5191], ["La", "1a", 0.0013, 0.521, 0.6042], ["La", "1a", 0.4968, 0.3763, 0.2295], ["La", "1a", 0.4996, 0.7721, 0.1458], ["La", "1a", 0.5015, 0.2922, 0.7494], ["Al", "1a", 0.4161, 0.8149, 0.7072], ["Al", "1a", 0.915, 0.4822, 0.042], ["Cr", "1a", 0.2889, 0.1483, 0.3767], ["Cr", "1a", 0.7908, 0.1494, 0.3763], ["Se", "1a", 0.0209, 0.2403, 0.6146], ["Se", "1a", 0.0426, 0.2878, 0.2833], ["Se", "1a", 0.0593, 0.9105, 0.2322], ["Se", "1a", 0.2723, 0.6677, 0.4683], ["Se", "1a", 0.2741, 0.0535, 0.7996], ["Se", "1a", 0.2739, 0.7249, 0.8562], ["Se", "1a", 0.2847, 0.4789, 0.0397], ["Se", "1a", 0.522, 0.385, 0.5203], ["Se", "1a", 0.5418, 0.0063, 0.4662], ["Se", "1a", 0.5584, 0.0547, 0.1413], ["Se", "1a", 0.7712, 0.2438, 0.954], ["Se", "1a", 0.7729, 0.5751, 0.8951], ["Se", "1a", 0.7738, 0.6281, 0.2805], ["Se", "1a", 0.7858, 0.8127, 0.7065]], "relaxed_in": "r²SCAN+rVV10", "starting_structure": "a guess, made by putting other elements into another crystal's structure, and relaxing or resizing it with learned potentials"}, "ground_state": {"method": "r²SCAN+rVV10", "program": "dft", "energy_above_hull_meV_per_atom": 0, "magnetic_order": "antiferromagnetic", "kind_of_order_is_decided_in_this_method": false}, "notes_on_the_results": {"notes": ["The gap of these bands, 0.52 eV, is well under HSE06's, 1.76, but HSE06 can overstate the gaps of such compounds, so either may be the nearer.", "The real crystal may be a metal, without these band edges.", "The magnetic cell is twice as large as the crystal's primitive cell. That folds the bands, so the next band can be the same one, brought from another wavevector.", "The remaining notes are on the crystal's structure and ground state.", "The crystal's relaxation began in space group P6_3 with 24 atoms in the primitive cell, and didn't keep that symmetry.", "The magnetic order is undecided, since the lowest states are too close to rank with confidence.", "The gap depends on the order: in r²SCAN+rVV10 and on the same k-points, another state, with a net moment of 4.0 μB per formula unit, has a gap that is 0.33 eV narrower.", "Against the structure on which the magnetic orders were first compared, the lowest one's relaxation shifts atoms by up to 0.13 Å."], "on_the_method": {"known_error": "We have no test on magnets or on bands as narrow as its electrons' and holes', whose masses depend strongly on the functional, and whose real carriers often hop as small polarons."}}, "run_times": {"this_property": ["r²SCAN+rVV10 single point with band energies, 8 runs (48 atoms, 144 k-points, spin-polarised): from 8.5 min (bands at 2 k-points) to 26 min (bands at 160 k-points) on 16 vCPUs (AMD EPYC), summing to 2.6 h.", "BoltzTraP2, band interpolation and Boltzmann transport (48 atoms, 8 bands, 301 irreducible k-points): 3 s on 4 vCPUs (AMD EPYC).", "Together these used 42 vCPU-hours."]}}